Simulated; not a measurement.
{"material": "I4/mmm CaO₂(001) on F-43m GaP(110)", "family": "junctions of semiconductors and insulators", "design": {"substrate": "GaP", "film": "CaO2", "fit": 1}, "method": "One abrupt interface between two stoichiometric slabs in vacuum, at 0 K, with the film strained to the substrate. Indices are on the axes of each space group's standard setting. Each crystal was relaxed beforehand in r²SCAN+rVV10 in VASP. The learned potential PET-MAD ranked its faces and endings, and with D3 chose the arrangement, and but for magnetic metals and some other magnets set the film's thinning and inner displacements and each slab's far face, which DFT holds as they are. r²SCAN+rVV10 in our DFT code (PAW, 480 eV, dipole correction) relaxed up to 6 Å on each side of the interface, and the same atoms of each slab alone, for up to three pairs of endings. The values are those of the pair with the highest work of separation less the cost of its two cuts, which is the potential's less what the bare slabs gain in DFT. Band edges are those of the unstrained bulk crystals in HSE06, plus any spin–orbit shift from r²SCAN in VASP, lined up by the atoms' potentials in each slab's middle, and followed to the interface along any field there.", "check_against_measurements": {"summary": "The valence offsets were compared with published measurements on 103 pairs, whatever face was measured, and the conduction offsets on 40, many of them derived from measured gaps. They were 0.91 and 0.93 eV off (root mean square). Half of the valence offsets were within 0.38 eV, but 19 missed by over 1 eV, and the worst by 3.9 eV. Sorted afterwards, those with a face that is said to be made neutral by a partly filled plane, or with a warning of a field, did no better than predicting no change, and those with a gap of over 6 eV were about 1.2 eV off. The work and the dipole are unchecked. About a fifth of the library was added after this comparison: most of its magnets, ordered alloys and semimetals, every crystal of over 24 atoms, and those with Pr, Nd or a noble gas.", "properties": {"valence offset": {"bar": "missed, with a mean error in a change of 0.92 eV, against a bar of 0.35 and 1.76 for predicting no change", "least_change_taken_as_resolved": "0.95 eV"}, "conduction offset": {"bar": "missed, with a mean error in a change of 0.70 eV, against a bar of 0.35 and 1.42 for predicting no change", "least_change_taken_as_resolved": "0.95 eV"}}}, "known_limit": "Our DFT code often warns that a k-mesh, which is shifted off Γ, lacks the crystal's symmetry. For 107 bulk crystals with that warning, the HSE06 gaps were within 0.1 eV of VASP's. Its effect on the slabs is untested.", "warnings": ["Nothing tests how far the two crystals would react in time, or whether this interface could be grown. Other faces, endings or oxygen contents can give very different values."], "caution": "Some of these results are doubtful; see the notes after them.", "substrate": {"formula": "GaP", "space_group": "F-43m", "lattice_lengths_A": [5.434, 5.434, 5.434], "face": "(110)", "cells_in_the_ending": 1, "outer_planes_before_relaxing": "GaP, GaP at 1.9 Å", "on_the_relaxed_bare_face": "each element's outermost atom lies at a depth of 0.0 Å for P and 0.6 Å for Ga", "hse06_gap_eV": 2.21, "r2scan_rvv10_gap_without_spin_orbit_coupling_eV": 1.79, "spin_orbit_coupling_included": true, "bare_ionisation_energy_eV": 5.75, "bare_electron_affinity_eV": 3.53}, "film": {"formula": "CaO2", "space_group": "I4/mmm", "lattice_lengths_A": [3.273, 3.273, 6.634], "face": "(001)", "cells_in_the_ending": 1, "outer_planes_before_relaxing": "O, Ca at 0.8 Å, O at 1.5 Å", "on_the_relaxed_bare_face": "each element's outermost atom lies at a depth of 0.0 Å for O and 0.8 Å for Ca", "note": "The lattice lengths are the unstrained crystal's, and the bare levels the strained film's.", "hse06_gap_eV": 5.11, "r2scan_rvv10_gap_without_spin_orbit_coupling_eV": 3.51, "spin_orbit_coupling_included": false, "bare_ionisation_energy_eV": 6.43, "bare_electron_affinity_eV": 1.32}, "fit": "6 cells of CaO₂(001) on 3 of GaP(110), with [100] along [1-1-2], in 62.6 Å² and 168 atoms; the film is strained by +1.7% and −4.1% in the plane and +1.2% along its normal", "values": {"valence_offset_eV": -1.18, "conduction_offset_eV": 1.72, "work_of_separation_J_per_m2": 1.77, "shortest_distance_across_A": 1.56, "interface_dipole_eV": -0.49, "alignment": "straddling (type I), with the lower conduction edge in GaP and the higher valence edge in GaP"}, "standard_errors": {}, "definitions": {"valence_offset_eV": "The film's valence edge less the substrate's.", "conduction_offset_eV": "The film's conduction edge less the substrate's.", "work_of_separation_J_per_m2": "The energy to part the interface into two relaxed slabs, with the film still strained.", "shortest_distance_across_A": "The shortest distance between an atom of the substrate and one of the film.", "interface_dipole_eV": "How far joining raises the film's levels against the substrate's, from where a common vacuum level puts them."}, "search": ["the learned potential PET-MAD, with D3's dispersion, relaxed 32 placings, and has a work of separation of 1.71 J/m² for this one", "GaP ends, before relaxing and in one cell of its face, in GaP, GaP at 1.9 Å", "CaO₂ ends, before relaxing and in one cell of its face, in O, Ca at 0.8 Å, O at 1.5 Å"], "other_endings": [], "bonding": "shortest distance across 1.56 Å (O–P, the film's atom first); contacts within 1.17 times their covalent radii and 0.7 Å of both atoms' shortest: O–P 3.2 per nm² at 1.56–1.57 Å, O–Ga 3.2 per nm² at 1.95–1.97 Å", "structure": {"cell_A": [[3.843, 5.434, 0.0], [-7.685, 5.434, 0.0], [0.0, 0.0, 51.2]], "symbols": "Ga P Ga P Ga P Ga P Ga P Ga P Ga P Ga P Ga P Ga P Ga P Ga P Ga P Ga P Ga P Ga P Ga P Ga P Ga P Ga P Ga P Ga P Ga P Ga P Ga P Ga P Ga P Ga P Ga P Ga P O Ca O O Ca O O Ca O O Ca O O Ca O O Ca O O Ca O O Ca O O Ca O O Ca O O Ca O O Ca O O Ca O O Ca O O Ca O O Ca O O Ca O O Ca O O Ca O O Ca O O Ca O O Ca O O Ca O O Ca O O Ca O O Ca O O Ca O O Ca O O Ca O O Ca O O Ca O O Ca O O Ca O O Ca O O Ca O O Ca O", "substrate_atoms": 60, "positions_from_the_learned_potential_A": [[-1.93, 7.77, 7.12], [-3.85, 6.64, 6.52], [-3.84, 5.44, 8.57], [-5.77, 4.08, 8.65], [-1.92, 8.14, 10.58], [-3.84, 6.77, 10.54], [-3.84, 5.43, 12.48], [-1.92, 9.51, 12.48], [-1.92, 8.15, 14.4], [-3.84, 6.79, 14.4], [-3.84, 5.43, 16.32], [-1.92, 9.51, 16.32], [-1.92, 8.15, 18.24], [-3.84, 6.79, 18.24], [-3.84, 5.41, 20.12], [-1.93, 9.51, 20.15], [-1.93, 8.19, 22.1], [-3.86, 6.83, 22.0], [-3.97, 5.19, 23.6], [-1.91, 9.34, 24.13], [-5.77, 7.77, 7.12], [-0.01, 1.2, 6.52], [-0.0, 0.0, 8.57], [1.92, 4.08, 8.65], [-5.76, 8.14, 10.58], [-0.0, 1.34, 10.54], [0.0, 0.0, 12.48], [1.92, 4.08, 12.48], [1.92, 2.72, 14.4], [0.0, 1.36, 14.4], [0.0, 0.0, 16.32], [1.92, 4.08, 16.32], [1.92, 2.72, 18.24], [0.0, 1.36, 18.24], [3.83, 5.44, 20.19], [1.91, 4.08, 20.14], [1.88, 2.68, 22.0], [-0.02, 1.31, 22.16], [-3.8, 10.69, 24.02], [1.92, 3.89, 23.98], [-1.93, 2.34, 7.12], [-0.01, 6.64, 6.52], [-0.0, 5.44, 8.57], [-1.92, 4.08, 8.65], [-1.92, 2.7, 10.58], [-0.0, 6.77, 10.54], [0.0, 5.43, 12.48], [-1.92, 4.08, 12.48], [-1.92, 2.72, 14.4], [0.0, 6.79, 14.4], [0.0, 5.43, 16.32], [-1.92, 4.08, 16.32], [-1.92, 2.72, 18.24], [-0.0, 6.79, 18.24], [0.01, 5.46, 20.18], [-1.9, 4.07, 20.17], [-1.88, 2.73, 22.11], [0.02, 6.85, 22.1], [0.1, 5.41, 23.94], [-1.9, 4.2, 23.98], [-2.38, 4.92, 44.68], [-0.14, 5.38, 43.87], [-2.38, 4.92, 43.17], [-0.15, 5.38, 41.29], [-2.39, 4.93, 40.53], [-0.14, 5.38, 39.79], [-2.38, 4.93, 37.94], [-0.14, 5.38, 37.19], [-2.38, 4.93, 36.43], [-0.14, 5.38, 34.59], [-2.38, 4.93, 33.83], [-0.14, 5.38, 33.08], [-2.38, 4.93, 31.23], [-0.13, 5.36, 30.75], [-2.3, 5.0, 29.74], [-0.18, 5.37, 26.9], [-2.45, 4.85, 27.34], [0.33, 6.15, 25.73], [0.18, 3.11, 44.68], [2.42, 3.56, 43.87], [0.18, 3.11, 43.17], [2.41, 3.57, 41.29], [0.17, 3.12, 40.53], [2.42, 3.57, 39.79], [0.18, 3.11, 37.94], [2.42, 3.57, 37.19], [0.18, 3.11, 36.43], [2.42, 3.57, 34.59], [0.18, 3.11, 33.83], [2.42, 3.57, 33.08], [0.18, 3.11, 31.23], [2.4, 3.52, 30.13], [0.17, 3.11, 29.71], [2.46, 3.58, 27.76], [-0.0, 2.98, 26.77], [1.76, 2.86, 25.15], [-4.94, 6.73, 44.68], [-2.7, 7.19, 43.87], [-4.94, 6.73, 43.17], [-2.71, 7.19, 41.29], [-4.95, 6.74, 40.53], [-2.7, 7.19, 39.79], [-4.94, 6.74, 37.94], [-2.7, 7.19, 37.19], [-4.95, 6.74, 36.43], [-2.7, 7.19, 34.59], [-4.94, 6.74, 33.83], [-2.7, 7.19, 33.08], [-4.94, 6.74, 31.23], [-2.72, 7.19, 30.56], [-5.0, 6.65, 29.73], [-2.63, 7.11, 27.9], [-4.91, 6.9, 27.1], [-2.71, 7.2, 26.4], [-0.46, 7.64, 44.68], [-2.06, 2.66, 43.87], [-0.46, 7.64, 43.17], [-2.07, 2.67, 41.29], [-0.47, 7.65, 40.53], [-2.06, 2.66, 39.79], [-0.46, 7.64, 37.94], [-2.06, 2.66, 37.19], [-0.46, 7.64, 36.43], [-2.06, 2.66, 34.59], [-0.46, 7.64, 33.83], [-2.06, 2.66, 33.08], [-0.46, 7.64, 31.23], [-2.06, 2.66, 30.17], [-0.52, 7.57, 29.73], [-2.07, 2.62, 27.86], [-0.41, 7.74, 27.24], [-1.86, 3.49, 25.37], [2.1, 5.83, 44.68], [0.5, 0.85, 43.87], [2.1, 5.83, 43.17], [0.49, 0.85, 41.29], [2.1, 5.83, 40.53], [0.5, 0.85, 39.79], [2.1, 5.83, 37.94], [0.5, 0.85, 37.19], [2.1, 5.83, 36.43], [0.5, 0.85, 34.59], [2.1, 5.83, 33.83], [0.5, 0.85, 33.08], [2.1, 5.83, 31.23], [0.49, 0.87, 30.74], [2.08, 5.8, 29.74], [-7.15, 6.16, 26.94], [2.04, 5.78, 27.43], [-0.3, 0.79, 25.7], [-3.02, 9.45, 44.68], [-4.62, 4.47, 43.87], [-3.02, 9.45, 43.17], [-4.63, 4.48, 41.29], [-3.03, 9.46, 40.53], [-4.63, 4.47, 39.79], [-3.02, 9.45, 37.94], [-4.62, 4.47, 37.19], [-3.02, 9.45, 36.43], [-4.62, 4.47, 34.59], [-3.02, 9.45, 33.83], [-4.63, 4.47, 33.08], [-3.02, 9.45, 31.23], [-4.61, 4.46, 30.53], [-3.01, 9.52, 29.74], [-4.69, 4.66, 27.99], [-3.0, 9.35, 27.38], [-4.62, 4.5, 26.49]], "relaxed_positions_A": [[-1.93, 7.77, 7.12], [-3.85, 6.64, 6.52], [-3.84, 5.44, 8.57], [-5.77, 4.08, 8.65], [-1.92, 8.14, 10.58], [-3.84, 6.77, 10.54], [-3.84, 5.43, 12.48], [-1.92, 9.51, 12.48], [-1.92, 8.15, 14.4], [-3.84, 6.79, 14.4], [-3.84, 5.43, 16.32], [-1.92, 9.51, 16.32], [-1.92, 8.15, 18.24], [-3.84, 6.79, 18.24], [-3.85, 5.41, 20.13], [-1.93, 9.5, 20.17], [-1.93, 8.18, 22.12], [-3.86, 6.82, 22.03], [-3.98, 5.18, 23.63], [-1.93, 9.3, 24.16], [-5.77, 7.77, 7.12], [-0.01, 1.2, 6.52], [-0.0, 0.0, 8.57], [1.92, 4.08, 8.65], [-5.76, 8.14, 10.58], [-0.0, 1.34, 10.54], [0.0, 0.0, 12.48], [1.92, 4.08, 12.48], [1.92, 2.72, 14.4], [0.0, 1.36, 14.4], [0.0, 0.0, 16.32], [1.92, 4.08, 16.32], [1.92, 2.72, 18.24], [0.0, 1.36, 18.24], [3.84, 5.44, 20.19], [1.91, 4.09, 20.14], [1.87, 2.69, 22.01], [-0.03, 1.31, 22.17], [-3.78, 10.69, 24.04], [1.93, 3.88, 24.0], [-1.93, 2.34, 7.12], [-0.01, 6.64, 6.52], [-0.0, 5.44, 8.57], [-1.92, 4.08, 8.65], [-1.92, 2.7, 10.58], [-0.0, 6.77, 10.54], [0.0, 5.43, 12.48], [-1.92, 4.08, 12.48], [-1.92, 2.72, 14.4], [0.0, 6.79, 14.4], [0.0, 5.43, 16.32], [-1.92, 4.08, 16.32], [-1.92, 2.72, 18.24], [0.0, 6.79, 18.24], [0.0, 5.46, 20.18], [-1.91, 4.08, 20.17], [-1.89, 2.75, 22.11], [0.03, 6.83, 22.13], [0.1, 5.37, 23.96], [-1.91, 4.2, 24.01], [-2.37, 4.91, 44.68], [-0.13, 5.37, 43.86], [-2.38, 4.92, 43.17], [-0.14, 5.38, 41.29], [-2.38, 4.92, 40.52], [-0.14, 5.37, 39.79], [-2.38, 4.92, 37.94], [-0.13, 5.37, 37.18], [-2.38, 4.92, 36.43], [-0.14, 5.37, 34.58], [-2.38, 4.92, 33.83], [-0.14, 5.37, 33.07], [-2.38, 4.92, 31.23], [-0.12, 5.35, 30.76], [-2.28, 4.99, 29.74], [-0.18, 5.36, 26.93], [-2.44, 4.85, 27.35], [0.35, 6.12, 25.75], [0.19, 3.1, 44.68], [2.43, 3.56, 43.86], [0.18, 3.1, 43.17], [2.42, 3.57, 41.29], [0.18, 3.11, 40.52], [2.43, 3.56, 39.79], [0.18, 3.11, 37.94], [2.43, 3.56, 37.18], [0.18, 3.11, 36.43], [2.43, 3.56, 34.58], [0.19, 3.11, 33.83], [2.43, 3.56, 33.07], [0.18, 3.11, 31.23], [2.41, 3.52, 30.1], [0.18, 3.09, 29.72], [2.47, 3.57, 27.77], [-0.01, 2.97, 26.73], [1.79, 2.81, 25.15], [-4.94, 6.73, 44.68], [-2.7, 7.18, 43.86], [-4.94, 6.73, 43.17], [-2.7, 7.19, 41.29], [-4.94, 6.73, 40.52], [-2.7, 7.18, 39.79], [-4.94, 6.73, 37.94], [-2.7, 7.18, 37.18], [-4.94, 6.73, 36.43], [-2.7, 7.18, 34.58], [-4.94, 6.73, 33.83], [-2.7, 7.18, 33.07], [-4.94, 6.73, 31.23], [-2.72, 7.19, 30.52], [-4.99, 6.64, 29.73], [-2.62, 7.12, 27.92], [-4.91, 6.9, 27.09], [-2.69, 7.2, 26.42], [-0.45, 7.63, 44.68], [-2.06, 2.65, 43.86], [-0.46, 7.63, 43.17], [-2.06, 2.66, 41.29], [-0.46, 7.64, 40.52], [-2.06, 2.66, 39.79], [-0.46, 7.64, 37.94], [-2.06, 2.66, 37.18], [-0.46, 7.64, 36.43], [-2.06, 2.65, 34.58], [-0.46, 7.64, 33.83], [-2.06, 2.66, 33.07], [-0.46, 7.64, 31.23], [-2.05, 2.66, 30.14], [-0.51, 7.57, 29.73], [-2.05, 2.62, 27.86], [-0.4, 7.74, 27.2], [-1.9, 3.44, 25.38], [2.11, 5.82, 44.68], [0.51, 0.84, 43.86], [2.11, 5.82, 43.17], [0.5, 0.85, 41.29], [2.1, 5.83, 40.52], [0.5, 0.84, 39.79], [2.11, 5.82, 37.94], [0.51, 0.84, 37.18], [2.11, 5.83, 36.43], [0.5, 0.84, 34.58], [2.11, 5.83, 33.83], [0.5, 0.84, 33.07], [2.11, 5.82, 31.23], [0.5, 0.86, 30.75], [2.08, 5.8, 29.74], [-7.15, 6.17, 26.96], [2.04, 5.77, 27.43], [-0.3, 0.77, 25.72], [-3.02, 9.44, 44.68], [-4.62, 4.46, 43.86], [-3.02, 9.45, 43.17], [-4.63, 4.47, 41.29], [-3.02, 9.45, 40.52], [-4.62, 4.47, 39.79], [-3.02, 9.45, 37.94], [-4.62, 4.47, 37.18], [-3.02, 9.45, 36.43], [-4.62, 4.47, 34.58], [-3.02, 9.45, 33.83], [-4.62, 4.47, 33.07], [-3.02, 9.45, 31.23], [-4.6, 4.45, 30.5], [-3.0, 9.54, 29.74], [-4.67, 4.66, 27.99], [-2.99, 9.36, 27.38], [-4.61, 4.51, 26.5]], "largest_force_eV_per_A": 0.021}, "notes_on_the_results": {"warnings": ["The joined cell has rearranged, moving an atom of O in CaO₂ by 1.6 Å, and another search could end elsewhere.", "The crystals have begun to react or mix, and the values include that. These atoms have lost at least half of their shortest bonds to their own crystal, and are bonded to the other: 2 O of CaO₂ (from O to P)."]}, "run_times": ["structure search with the learned potential PET-MAD and D3 (168 atoms): 407 s on 16 vCPUs (AMD EPYC).", "r²SCAN+rVV10 potentials and edges of a bulk crystal in our DFT code, 2 runs (2 to 3 atoms): 3 to 4 s each on 16 vCPUs (AMD EPYC).", "HSE06 band edges of a bulk crystal in our DFT code, 2 runs (2 to 3 atoms): 6 to 8 s each on 16 vCPUs (AMD EPYC, Intel Xeon).", "r²SCAN+rVV10 relaxation of a slab in our DFT code, 3 runs (60 to 168 atoms): 30 to 732 s each on 16 vCPUs (AMD EPYC, Intel Xeon).", "r²SCAN+rVV10 single point of a slab in our DFT code, 3 runs (60 to 168 atoms): 30 to 358 s each on 16 vCPUs (AMD EPYC, Intel Xeon)."]}